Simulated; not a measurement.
{"formula": "Hf4Pd15Al", "space_group": "P4/mmm", "property": "Bader charges", "method": {"name": "r²SCAN, with Bader's analysis of the density", "program": "our DFT code", "known_error": "In our tests on over 100 crystals, our DFT code's and VASP's mean charges of an element differed by 0.01 e in the median, and by about 0.3 e at most, in perchlorates, where our DFT code's match a calculation with all the electrons."}, "notes": ["Sites are numbered by element in the order of the structure's list, and are given only where an element's atoms differ by 0.05 e or more.", "A Bader charge is not an oxidation state: in a salt it's usually smaller, and in an alloy it also counts how the atoms share the space.", "Our own script averages the atoms' charges, and gives any maximum of the density on a bond between two like atoms of a non-metal or metalloid to those atoms.", "Electrons between the atoms, as in an electride, count as an atom's unless the density has a maximum there.", "The values leave out spin–orbit coupling."], "structure": {"cell": {"a": 3.964, "c": 19.757}, "sites": [["Hf", "2g", 0, 0, 0.1935], ["Hf", "2g", 0, 0, 0.398], ["Pd", "1c", 0.5, 0.5, 0], ["Pd", "2e", 0, 0.5, 0.5], ["Pd", "2h", 0.5, 0.5, 0.1979], ["Pd", "2h", 0.5, 0.5, 0.3996], ["Pd", "4i", 0, 0.5, 0.0966], ["Pd", "4i", 0, 0.5, 0.2986], ["Al", "1a", 0, 0, 0]], "relaxed_in": "r²SCAN", "starting_structure": "a guess, made by putting other elements into another crystal's structure, and relaxing or resizing it with learned potentials"}, "values": {"mean_charges_e": {"Hf": 1.84, "Pd": -0.6, "Al": 1.59}, "charges_of_unlike_sites_e": {"Pd1": -0.53, "Pd2": -0.59, "Pd3": -0.6, "Pd4": -0.61, "Pd5": -0.61, "Pd6": -0.59}, "mean_basin_volumes_Å3": {"Hf": 12.4, "Pd": 16.9, "Al": 8.2}}, "ground_state": {"method": "r²SCAN", "program": "our DFT code", "energy_above_hull_meV_per_atom": 0, "magnetic_order": "none"}, "run_times": {"this_property": ["Our DFT code, r²SCAN single point with Bader charges (20 atoms, 676 k-points): 94 s on 16 vCPUs (Intel Xeon)."]}}